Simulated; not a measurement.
{"formula": "Tl3CmS3", "space_group": "P2_1/m", "property": "orbital make-up of the electronic states", "method": {"name": "r²SCAN+rVV10, with Löwdin's projections of the states", "program": "our DFT code", "known_error": "In our tests on 61 crystals, our DFT code and VASP agreed within 0.05 eV on a centre and 1 point on a share nine times in ten, but another choice of orbitals often changes a share by 10 to 60% of itself, and typically moves a centre by 0.1 eV, or by 0.3 for an early metal's d and 0.7 for a metal's p."}, "notes": ["Our DFT code projects the states on free atoms' orbitals, made orthogonal by Löwdin's method, and our own script averages over energy, so counts and shares are approximate.", "A shell's centre is the mean energy of the middle 80% of its filled states, over all its element's atoms, and its marks are the means around their 10% and 90% points. Its count includes its share of the bonds, so a formally empty shell has one too.", "Energies are from the valence-band top, and states are counted down to −12 eV, or −17 for Tl 6s, Tl 6p, Cm 6d and S 3p. A shell may have gaps between its marks, so its centre is a mean and needn't be a level. Weight in a distant band can pull a mark far out, and the centre too.", "In reality the 5f states of Cm are much changed by spin–orbit coupling and by correlation, which are left out, so their figures are only a rough guide.", "The shares of the highest filled and the lowest empty state are means over any states that are degenerate with them. Those within 0.3 eV can differ, since a flatter band nearby can outweigh that state.", "The rest of the states lies in shells that aren't named, such as most elements' outer s, or in no orbital, as between the atoms. Most metals' empty p shells aren't projected on, so their neighbours' counts and shares take in part of that weight.", "The d shell of Cm is wide enough to take in part of the neighbours' states, so its weight in the filled states can be too high.", "These states are calculated without spin–orbit coupling, which would split Tl 6p.", "The remaining notes are on the crystal's structure and ground state.", "Nearly all the compounds of Cm from which the hull is built are copies of like elements' compounds, so a missing competing phase is likelier than usual.", "A non-collinear magnetic order, of which none was calculated, may be lower.", "The gap in r²SCAN+rVV10 is typically 20 to 30% too narrow, by our tests.", "With spin–orbit coupling a gap in r²SCAN+rVV10 is usually too narrow, so it needn't be nearer the real one than the gap without.", "r²SCAN+rVV10 can choose the wrong magnetic order, or give one to a crystal that really has none."], "caution": "The crystal's structure or ground state is in some doubt; see the notes after the results.", "values": {"filled_shells": {"Tl 6s": {"electrons_per_atom": 1.8, "centre_eV": -4.41, "lower_mark_eV": -6.2, "upper_mark_eV": -1.0}, "Tl 6p": {"electrons_per_atom": 1.0, "centre_eV": null, "lower_mark_eV": null, "upper_mark_eV": -1.0}, "Cm 6d": {"electrons_per_atom": 1.9, "centre_eV": null, "lower_mark_eV": null, "upper_mark_eV": -1.2}, "Cm 5f": {"electrons_per_atom": 7.1, "centre_eV": -2.34, "lower_mark_eV": -2.7, "upper_mark_eV": -1.4}, "S 3p": {"electrons_per_atom": 4.6, "centre_eV": -2.07, "lower_mark_eV": -4.5, "upper_mark_eV": -0.8}}, "shares_within_0.3_eV_of_the_valence_band_top_percent": {"S 3p": 64, "Tl 6s": 17, "Cm 5f": 11, "Tl 6p": 6, "Cm 6d": 1, "the rest": 2}, "shares_within_0.3_eV_of_the_conduction_band_bottom_percent": {"Tl 6p": 77, "Tl 6s": 5, "S 3p": 4, "Cm 5f": 2, "Cm 6d": 1, "the rest": 11}, "shares_of_the_highest_filled_state_percent": {"S 3p": 66, "Tl 6s": 18, "Cm 5f": 11, "Tl 6p": 2, "Cm 6d": 1, "the rest": 2}, "shares_of_the_lowest_empty_state_percent": {"Tl 6p": 81, "Tl 6s": 4, "S 3p": 2, "Cm 5f": 1, "the rest": 11}}, "structure": {"cell": {"a": 8.581, "b": 4.082, "c": 11.753, "beta": 96.96}, "sites": [["Tl", "2e", 0.1058, 0.25, 0.3524], ["Tl", "2e", 0.1785, 0.25, 0.8552], ["Tl", "2e", 0.665, 0.25, 0.8834], ["Cm", "2e", 0.6124, 0.25, 0.3825], ["S", "2e", 0.1665, 0.25, 0.6033], ["S", "2e", 0.5794, 0.25, 0.146], ["S", "2e", 0.6119, 0.25, 0.6202]], "relaxed_in": "r²SCAN+rVV10", "starting_structure": "a guess, made by putting other elements into another crystal's structure, with its cell estimated from like compounds, by learned potentials and a fit to DFT's volumes"}, "ground_state": {"method": "r²SCAN+rVV10", "program": "our DFT code", "energy_above_hull_meV_per_atom": 0, "magnetic_order": "antiferromagnetic"}, "notes_on_the_results": {"notes": ["Part of Tl 6p lies far down, among the s bands, which pull its lower mark down to −11.9 eV, and can pull its centre too, which comes out at −3.69 eV, so neither is given as a value.", "Part of Cm 6d lies far down, among the s bands, which pull its lower mark down to −12.2 eV, and can pull its centre too, which comes out at −4.03 eV, so neither is given as a value.", "The remaining notes are on the crystal's structure and ground state.", "The ground state's band edges weren't searched for again with spin–orbit coupling, so its gap with that may be too wide."]}, "run_times": {"this_property": ["Our DFT code, r²SCAN+rVV10 single point with density of states (28 atoms, 3×3×3 k-mesh, 245-point k-mesh for the density of states, spin-polarised): 6.2 min on 16 vCPUs (Intel Xeon)."]}}